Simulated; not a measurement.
{"series": "Local modes of Mo_W–H_i in bulk 2H-WSe₂, by charge", "what_changes": "the charge", "about": "These values are gathered from the members' own records, and the series may have further members that aren't given here. A pair of members is compared in the methods that have both. The methods disagree on it if two put it in opposite orders, each by more than any stated margin, and it's otherwise too close to tell if one is within that margin. Signs are counted likewise. A percentage is null where the mean size is within the margin. Agreement between methods doesn't show that they're right.", "quantities": [{"quantity": "the harmonic wavenumber of the highest local vibrational mode of the defect's light atoms and their neighbours, in cm⁻¹", "methods_and_checks": ["Plane-wave PAW DFT in VASP, by finite displacements, in cells of 64 to 224 sites. Each method relaxes the defect itself, on one fixed lattice. A mode counts as local only outside the host's phonon bands, so a defect with none may still vibrate faster than one whose mode lies in a gap between them. Another method's value is for the mode that is highest in r²SCAN, though it may not be that method's own highest. It's r²SCAN's value times their ratio, which may be from a smaller cell or fewer k-points. A small v is a vacancy. For modes of H, r²SCAN passed a check against 43 measured lines, mostly stretches, in Si, Ge, III–V and II–VI compounds and oxides. Taking the anharmonic fundamental where one is given, it was 3.3% off on average and 12% at worst, and its changes between defects in one host were 15% off, with the right sign in all 61 that were over 3%. Ten of those stretches have only a harmonic value, which was 5% too high on average. With the same anharmonic shifts, HSE06 was about 4% off (mostly too high), PBEsol 6% (mostly too low) and RPBE 3%."], "members": [{"member": "0", "note": "In r²SCAN it lies 324% above the host's phonon bands. The light atom with the largest share is H (100%), which is nearest to W at 1.85 Å and W at 1.85 Å.", "r²SCAN": 1327.0, "HSE06": 1378.0, "RPBE": 1284.0}, {"member": "+1", "note": "In r²SCAN it lies 332% above the host's phonon bands. The light atom with the largest share is H (100%), which is nearest to W at 1.91 Å and W at 1.91 Å.", "r²SCAN": 1353.0, "HSE06": 1368.0, "PBEsol": 1357.0, "RPBE": 1350.0}], "agreement": {"margin": 10.0, "all methods": {"on_each_member's_sign": {"agree": 2, "disagree": 0}, "on_each_pair's_order": {"agree": 0, "disagree": 0, "too_close_to_tell": 1}}, "HSE06 against r²SCAN": {"on_each_member's_sign": {"agree": 2, "disagree": 0}, "on_each_pair's_order": {"agree": 0, "disagree": 0, "too_close_to_tell": 1}, "mean_difference": 33.0, "mean_absolute_difference_as_percent_of_the_mean_size": 2.5, "mean_absolute_difference_in_changes_between_members_as_percent_of_their_mean_size": 138.5}, "RPBE against r²SCAN": {"on_each_member's_sign": {"agree": 2, "disagree": 0}, "on_each_pair's_order": {"agree": 1, "disagree": 0}, "mean_difference": -23.0, "mean_absolute_difference_as_percent_of_the_mean_size": 1.7, "mean_absolute_difference_in_changes_between_members_as_percent_of_their_mean_size": 153.8}}}]}